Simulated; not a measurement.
{"formula": "LaYRh4Si4", "space_group": "P4/mmm", "property": "plasma frequency and Fermi velocity", "method": {"name": "r²SCAN", "program": "The DFT code and BoltzTraP2 26.3.1", "known_error": "In our tests on 28 metals, its plasma frequencies missed the measured ones by 13% in the median and were mostly too high, most of all in the magnets Fe and FeSn, at 1.7 and 2.6 times the measured."}, "notes": ["BoltzTraP2 interpolated the bands from 13728 irreducible k-points. The sums over the Fermi surface are at 300 K, without spin–orbit coupling. The plasma frequency is Drude's, unscreened. All electrons are taken to have one mean free path λ, which isn't calculated. Correlations that make electrons heavier are left out."], "structure": {"cell": {"a": 4.078, "c": 10.19}, "sites": [["La", "1a", 0, 0, 0], ["Y", "1d", 0.5, 0.5, 0.5], ["Rh", "4i", 0, 0.5, 0.2568], ["Si", "2g", 0, 0, 0.3809], ["Si", "2h", 0.5, 0.5, 0.135]], "relaxed_in": "r²SCAN", "starting_structure": "a guess, made by putting other elements into another crystal's structure, and relaxing or resizing it with learned potentials"}, "values": {"plasma_frequency_eV": 3.74, "rms_fermi_velocity_1e5_m_per_s": 4.39, "resistivity_times_mean_free_path_1e-16_ohm_m2": 18.4, "lowest_plasma_frequency_eV": 3.46, "highest_plasma_frequency_eV": 4.25, "resistivity_times_mean_free_path_along_best_axis_1e-16_ohm_m2": 16.9, "resistivity_times_mean_free_path_along_worst_axis_1e-16_ohm_m2": 19.2}, "ground_state": {"method": "r²SCAN", "program": "dft", "energy_above_hull_meV_per_atom": 1, "magnetic_order": "none"}, "notes_on_the_results": {"notes": ["The plasma frequency is 3.46 eV in the ab plane and 4.25 along c, with a root mean square of 3.74. On their own k-mesh, these sums have 0.47 states per eV and atom at the Fermi level.", "The resistivity times λ is 19.2 × 10⁻¹⁶ Ω m² in the ab plane and 16.9 along c, with a harmonic mean of 18.4."]}, "run_times": {"this_property": ["r²SCAN single point with band energies (10 atoms, 256 k-points, bands at 56 k-points): 19 s on 4 vCPUs (AMD EPYC).", "r²SCAN single point with band energies, 25 runs (10 atoms, 256 k-points): from 10 s (bands at 135 k-points) to 53 s (bands at 1,373 k-points) on 16 vCPUs (AMD EPYC), summing to 11 min.", "BoltzTraP2, band interpolation and Boltzmann transport, 5 runs (10 atoms): from 5 s (6 bands, 56 irreducible k-points) to 38 s (7 bands, 1,956 irreducible k-points) on 4 vCPUs (Intel Xeon), summing to 71 s.", "BoltzTraP2, band interpolation and Boltzmann transport, 2 runs (10 atoms, 7 bands): 2.2 min (5,184 irreducible k-points) and 20 min (13,728 irreducible k-points) on 32 vCPUs (AMD EPYC).", "Together these used 15 vCPU-hours."]}}